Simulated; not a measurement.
{"formula": "Cs5At2Cl3", "space_group": "C2/m", "property": "Bader charges", "method": {"name": "r²SCAN+rVV10, with Bader's analysis of the density", "program": "our DFT code", "known_error": "In our tests on over 100 crystals, our DFT code's and VASP's mean charges of an element differed by 0.01 e in the median, and by about 0.3 e at most, in perchlorates, where our DFT code's match a calculation with all the electrons."}, "notes": ["A Bader charge is not an oxidation state: in a salt it's usually smaller, and in an alloy it also counts how the atoms share the space.", "Our own script averages the atoms' charges, and gives any maximum of the density on a bond between two like atoms of a non-metal or metalloid to those atoms.", "The values leave out spin–orbit coupling.", "The remaining notes are on the crystal's structure and ground state.", "Nearly all the compounds of At from which the hull is built are copies of like elements' compounds, so a missing competing phase is likelier than usual.", "Spin–orbit coupling, left out unless a result names it, is strong in At. In our r²SCAN tests it raised four astatides' formation energies by 0.2 eV per At atom, lowered KAtF₄'s by as much, and narrowed the astatides' gaps by up to 0.9 eV.", "The gap in r²SCAN+rVV10 is typically 20 to 30% too narrow, by our tests.", "With spin–orbit coupling a gap in r²SCAN+rVV10 is usually too narrow, so it needn't be nearer the real one than the gap without."], "values": {"mean_charges_e": {"Cs": 0.83, "At": -0.79, "Cl": -0.86}, "mean_basin_volumes_Å3": {"Cs": 41.2, "At": 68.5, "Cl": 40.1}}, "structure": {"cell": {"a": 18.274, "b": 5.133, "c": 12.956, "beta": 125.73}, "sites": [["Cs", "2a", 0, 0, 0], ["Cs", "4i", 0.0834, 0, 0.4128], ["Cs", "4i", 0.2996, 0, 0.1902], ["At", "4i", 0.3303, 0, 0.7298], ["Cl", "2d", 0, 0.5, 0.5], ["Cl", "4i", 0.1169, 0, 0.876]], "relaxed_in": "r²SCAN+rVV10", "starting_structure": "a guess, made by putting other elements into another crystal's structure, with its cell estimated from like compounds, by learned potentials and a fit to DFT's volumes"}, "ground_state": {"method": "r²SCAN+rVV10", "program": "our DFT code", "energy_above_hull_meV_per_atom": 61, "magnetic_order": "none"}, "notes_on_the_results": {"notes": ["The basins leave out 6% of the cell, where the density is under 0.001 electrons per bohr³."]}, "run_times": {"this_property": ["Our DFT code, r²SCAN+rVV10 single point with Bader charges (10 atoms, 80 k-points): 15 s on 16 vCPUs (Intel Xeon)."]}}